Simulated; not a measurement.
{"series": "Pairs of a vacancy of O with a defect on a site of O in orthorhombic Si2N2O, at the charge 0", "what_changes": "the partner", "about": "These values are gathered from the members' own records, and the series may have further members that aren't given here. A pair of members is compared in the methods that have both. The methods disagree on it if two put it in opposite orders, each by more than any stated margin, and it's otherwise too close to tell if one is within that margin. Signs are counted likewise. A percentage is null where the mean size is within the margin. Agreement between methods doesn't show that they're right.", "quantities": [{"quantity": "the relaxation volume, in Å³", "methods_and_checks": ["Plane-wave PAW DFT, from supercells' stresses, with each method on its own lattice. Against measurements, and as a share of their mean size, HSE06 missed the volumes of 12 dopants in Si, Ge, GaAs and diamond by 20% on average, the pressure shifts of 16 levels in Si, Ge, GaAs and InP by 19%, and the traceless dipoles of 6 defects in Si and diamond by 26%, with every clear sign right. Most of those levels' shifts are largely the band's own. No other host was checked, and so no oxide or nitride."], "members": [{"member": "N on a site of O", "HSE06": -5.9, "DD-r²SCAN": -5.8, "r²SCAN": -5.5}, {"member": "a vacancy of O", "HSE06": -18.1, "DD-r²SCAN": -17.9, "r²SCAN": -18.0}], "agreement": {"margin": 0.7, "all methods": {"on_each_member's_sign": {"agree": 2, "disagree": 0}, "on_each_pair's_order": {"agree": 1, "disagree": 0}}, "DD-r²SCAN against HSE06": {"on_each_member's_sign": {"agree": 2, "disagree": 0}, "on_each_pair's_order": {"agree": 1, "disagree": 0}, "mean_difference": 0.15, "mean_absolute_difference_as_percent_of_the_mean_size": 1.3, "mean_absolute_difference_in_changes_between_members_as_percent_of_their_mean_size": 0.8}, "r²SCAN against HSE06": {"on_each_member's_sign": {"agree": 2, "disagree": 0}, "on_each_pair's_order": {"agree": 1, "disagree": 0}, "mean_difference": 0.25, "mean_absolute_difference_as_percent_of_the_mean_size": 2.1, "mean_absolute_difference_in_changes_between_members_as_percent_of_their_mean_size": 2.5}}}]}